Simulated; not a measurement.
{"series": "Covers on the 0.67 nm (110) film of Mo (bcc)", "what_changes": "the element on its upper face, at 7.1 atoms per nm²", "about": "These values are gathered from the members' own records, and the series may have further members that aren't given here. A pair of members is compared in the methods that have both. The methods disagree on it if two put it in opposite orders, each by more than any stated margin, and it's otherwise too close to tell if one is within that margin. Signs are counted likewise. A percentage is null where the mean size is within the margin. Agreement between methods doesn't show that they're right.", "quantities": [{"quantity": "the change in the ballistic conductance along [1-1-1], in % of the bare film's", "methods_and_checks": ["Plane-wave DFT in VASP, for perfect, free-standing cuts through the crystal, relaxed in r²SCAN, and scaled to each other method's lattice. The cover has one atom in every 2 repeats of the bare film, or 7.1 per nm². It's perfectly ordered, so it changes the bands but scatters nothing. Its atoms lie 3.2 Å apart, in rows that are 4.5 Å apart and run at 55° to [1-1-1] and 0° to [001]. Sizes are nominal. The ballistic conductance counts the open channels at 300 K, and isn't a resistivity. It hasn't been checked against measurements."], "members": [{"member": "Cl", "note": "Cl atoms this close in their rows probably repel one another, so they bind more weakly than in a sparser cover, and their overlap may be much of the change in conductance.", "r²SCAN": -28.0, "PBEsol": -29.0, "RPBE": -29.0}, {"member": "F", "r²SCAN": -37.0, "PBEsol": -38.0, "RPBE": -38.0}, {"member": "H", "r²SCAN": -13.0, "PBEsol": -16.0, "RPBE": -14.0}, {"member": "N", "r²SCAN": -40.0, "PBEsol": -39.0, "RPBE": -38.0}], "agreement": {"margin": 3.0, "all methods": {"on_each_member's_sign": {"agree": 4, "disagree": 0}, "on_each_pair's_order": {"agree": 5, "disagree": 0, "too_close_to_tell": 1}}, "PBEsol against r²SCAN": {"on_each_member's_sign": {"agree": 4, "disagree": 0}, "on_each_pair's_order": {"agree": 5, "disagree": 0, "too_close_to_tell": 1}, "mean_difference": -1.0, "mean_absolute_difference_as_percent_of_the_mean_size": 5.1, "mean_absolute_difference_in_changes_between_members_as_percent_of_their_mean_size": 13.3}, "RPBE against r²SCAN": {"on_each_member's_sign": {"agree": 4, "disagree": 0}, "on_each_pair's_order": {"agree": 5, "disagree": 0, "too_close_to_tell": 1}, "mean_difference": -0.25, "mean_absolute_difference_as_percent_of_the_mean_size": 4.2, "mean_absolute_difference_in_changes_between_members_as_percent_of_their_mean_size": 10.0}}}, {"quantity": "the change in the ballistic conductance along [001], in % of the bare film's", "methods_and_checks": ["Plane-wave DFT in VASP, for perfect, free-standing cuts through the crystal, relaxed in r²SCAN, and scaled to each other method's lattice. The cover has one atom in every 2 repeats of the bare film, or 7.1 per nm². It's perfectly ordered, so it changes the bands but scatters nothing. Its atoms lie 3.2 Å apart, in rows that are 4.5 Å apart and run at 55° to [1-1-1] and 0° to [001]. Sizes are nominal. The ballistic conductance counts the open channels at 300 K, and isn't a resistivity. It hasn't been checked against measurements."], "members": [{"member": "Cl", "note": "Cl atoms this close in their rows probably repel one another, so they bind more weakly than in a sparser cover, and their overlap may be much of the change in conductance.", "r²SCAN": -29.0, "PBEsol": -29.0, "RPBE": -30.0}, {"member": "F", "r²SCAN": -26.0, "PBEsol": -28.0, "RPBE": -27.0}, {"member": "H", "r²SCAN": -15.0, "PBEsol": -16.0, "RPBE": -16.0}, {"member": "N", "r²SCAN": -39.0, "PBEsol": -39.0, "RPBE": -39.0}], "agreement": {"margin": 3.0, "all methods": {"on_each_member's_sign": {"agree": 4, "disagree": 0}, "on_each_pair's_order": {"agree": 5, "disagree": 0, "too_close_to_tell": 1}}, "PBEsol against r²SCAN": {"on_each_member's_sign": {"agree": 4, "disagree": 0}, "on_each_pair's_order": {"agree": 5, "disagree": 0, "too_close_to_tell": 1}, "mean_difference": -0.75, "mean_absolute_difference_as_percent_of_the_mean_size": 2.8, "mean_absolute_difference_in_changes_between_members_as_percent_of_their_mean_size": 9.3}, "RPBE against r²SCAN": {"on_each_member's_sign": {"agree": 4, "disagree": 0}, "on_each_pair's_order": {"agree": 5, "disagree": 0, "too_close_to_tell": 1}, "mean_difference": -0.75, "mean_absolute_difference_as_percent_of_the_mean_size": 2.8, "mean_absolute_difference_in_changes_between_members_as_percent_of_their_mean_size": 4.0}}}]}